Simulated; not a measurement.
{"formula": "RaSr2Te3", "space_group": "P-3m1", "property": "orbital make-up of the electronic states", "method": {"name": "r²SCAN+rVV10, with Löwdin's projections of the states", "program": "our DFT code", "known_error": "In our tests on 61 crystals, our DFT code and VASP agreed within 0.05 eV on a centre and 1 point on a share nine times in ten, but another choice of orbitals often changes a share by 10 to 60% of itself, and typically moves a centre by 0.1 eV, or by 0.3 for an early metal's d and 0.7 for a metal's p."}, "notes": ["Our DFT code projects the states on free atoms' orbitals, made orthogonal by Löwdin's method, and our own script averages over energy, so counts and shares are approximate.", "A shell's centre is the mean energy of the middle 80% of its filled states, over all its element's atoms, and its marks are the means around their 10% and 90% points. Its count includes its share of the bonds, so a formally empty shell has one too.", "Energies are from the valence-band top, and states are counted down to −17 eV. A shell may have gaps between its marks, so its centre is a mean and needn't be a level. Weight in a distant band can pull a mark far out, and the centre too.", "The shares of the highest filled and the lowest empty state are means over any states that are degenerate with them. Those within 0.3 eV can differ, since a flatter band nearby can outweigh that state.", "The rest of the states lies in shells that aren't named, such as most elements' outer s, or in no orbital, as between the atoms. Most metals' empty p shells aren't projected on, so their neighbours' counts and shares take in part of that weight.", "The empty d shells of Ra and Sr are projected on for the shares, and not for the counts.", "The d shells of Ra and Sr are wide enough to take in part of the neighbours' states, so their weight in the filled states can be too high.", "These states are calculated without spin–orbit coupling, which would split Te 5p.", "The remaining notes are on the crystal's structure and ground state.", "Nearly all the compounds of Ra from which the hull is built are copies of like elements' compounds, so a missing competing phase is likelier than usual.", "The gap in r²SCAN+rVV10 is typically 20 to 30% too narrow, by our tests.", "With spin–orbit coupling a gap in r²SCAN+rVV10 is usually too narrow, so it needn't be nearer the real one than the gap without."], "structure": {"cell": {"a": 4.835, "c": 11.899}, "sites": [["Ra", "1a", 0, 0, 0], ["Sr", "2d", "1/3", "2/3", 0.342], ["Te", "1b", 0, 0, 0.5], ["Te", "2d", "1/3", "2/3", 0.8152]], "relaxed_in": "r²SCAN+rVV10", "starting_structure": "a guess, made by putting other elements into another crystal's structure, with its cell estimated from like compounds, by learned potentials and a fit to DFT's volumes"}, "values": {"filled_shells": {"Te 5s": {"electrons_per_atom": 1.8, "centre_eV": -9.5, "lower_mark_eV": -10.3, "upper_mark_eV": -9.2}, "Te 5p": {"electrons_per_atom": 5.4, "centre_eV": -1.15, "lower_mark_eV": -2.1, "upper_mark_eV": -0.5}}, "shares_within_0.3_eV_of_the_valence_band_top_percent": {"Te 5p": 91, "Sr 4d": 4, "Ra 6d": 3, "the rest": 2}, "shares_within_0.3_eV_of_the_conduction_band_bottom_percent": {"Sr 4d": 49, "Ra 6d": 46, "Te 5p": 3, "the rest": 3}, "shares_of_the_highest_filled_state_percent": {"Te 5p": 98, "the rest": 2}, "shares_of_the_lowest_empty_state_percent": {"Sr 4d": 51, "Ra 6d": 46, "the rest": 2}}, "ground_state": {"method": "r²SCAN+rVV10", "program": "our DFT code", "energy_above_hull_meV_per_atom": 15, "magnetic_order": "none"}, "run_times": {"this_property": ["Our DFT code, r²SCAN+rVV10 single point with density of states, 2 runs (6 atoms, 108 k-points, 845-point k-mesh for the density of states): 16 to 25 s each on 16 vCPUs (Intel Xeon).", "Of these, the runs added for the analysis of the shells (methods run: r²SCAN+rVV10) used 6.7 vCPU-minutes.", "Of these, the runs added for the analysis of the band edges (methods run: r²SCAN+rVV10) used 4.3 vCPU-minutes.", "A calculation may also rest on runs that weren't added for it."]}}